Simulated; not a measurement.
{"material": "Pm-3m Mg₃NF₃(100) on Pmn2₁ AgCd₂GaS₄(100)", "family": "junctions of semiconductors and insulators", "design": {"substrate": "AgCd2GaS4", "film": "Mg3NF3", "fit": 1}, "method": "One abrupt interface between two stoichiometric slabs in vacuum, at 0 K, with the film strained to the substrate. Indices are on the axes of each space group's standard setting. Each crystal was relaxed beforehand in r²SCAN+rVV10 in VASP. The learned potential PET-MAD ranked its faces and endings, and with D3 chose the arrangement, and but for magnetic metals and some other magnets set the film's thinning and inner displacements and each slab's far face, which DFT holds as they are. r²SCAN+rVV10 in our DFT code (PAW, 480 eV, dipole correction) relaxed up to 6 Å on each side of the interface, and the same atoms of each slab alone, for up to three pairs of endings. The values are those of the pair with the highest work of separation less the cost of its two cuts, which is the potential's less what the bare slabs gain in DFT. Band edges are those of the unstrained bulk crystals in HSE06, plus any spin–orbit shift from r²SCAN in VASP, lined up by the atoms' potentials in each slab's middle, and followed to the interface along any field there.", "check_against_measurements": {"summary": "The valence offsets were compared with published measurements on 103 pairs, whatever face was measured, and the conduction offsets on 40, many of them derived from measured gaps. They were 0.91 and 0.93 eV off (root mean square). Half of the valence offsets were within 0.38 eV, but 19 missed by over 1 eV, and the worst by 3.9 eV. Sorted afterwards, those with a face that is said to be made neutral by a partly filled plane, or with a warning of a field, did no better than predicting no change, and those with a gap of over 6 eV were about 1.2 eV off. The work and the dipole are unchecked. About a fifth of the library was added after this comparison: most of its magnets, ordered alloys and semimetals, every crystal of over 24 atoms, and those with Pr, Nd or a noble gas.", "properties": {"valence offset": {"bar": "missed, with a mean error in a change of 0.92 eV, against a bar of 0.35 and 1.76 for predicting no change", "least_change_taken_as_resolved": "0.95 eV"}, "conduction offset": {"bar": "missed, with a mean error in a change of 0.70 eV, against a bar of 0.35 and 1.42 for predicting no change", "least_change_taken_as_resolved": "0.95 eV"}}}, "warnings": ["Nothing tests how far the two crystals would react in time, or whether this interface could be grown. Other faces, endings or oxygen contents can give very different values."], "substrate": {"formula": "AgCd2GaS4", "space_group": "Pmn2_1", "lattice_lengths_A": [8.135, 6.902, 6.609], "face": "(100)", "cells_in_the_ending": 1, "outer_planes_before_relaxing": "AgGaS₂, Cd₂S₂ at 2.0 Å", "on_the_relaxed_bare_face": "each element's outermost atom lies at a depth of 0.0 Å for S, 0.7 Å for Ag, 0.7 Å for Ga and 2.1 Å for Cd", "hse06_gap_eV": 2.23, "r2scan_rvv10_gap_without_spin_orbit_coupling_eV": 1.56, "spin_orbit_coupling_included": true, "bare_ionisation_energy_eV": 6.61, "bare_electron_affinity_eV": 4.38}, "film": {"formula": "Mg3NF3", "space_group": "Pm-3m", "lattice_lengths_A": [4.181, 4.181, 4.181], "face": "(100)", "cells_in_the_ending": 1, "outer_planes_before_relaxing": "Mg₂NF, MgF₂ at 2.1 Å", "on_the_relaxed_bare_face": "each element's outermost atom lies at a depth of 0.0 Å for F, 0.1 Å for Mg and 0.2 Å for N", "note": "The lattice lengths are the unstrained crystal's, and the bare levels the strained film's.", "hse06_gap_eV": 5.48, "r2scan_rvv10_gap_without_spin_orbit_coupling_eV": 4.52, "spin_orbit_coupling_included": false, "bare_ionisation_energy_eV": 6.12, "bare_electron_affinity_eV": 0.64}, "fit": "5 cells of Mg₃NF₃(100) on 2 of AgCd₂GaS₄(100), with [02-1] along [01-1], in 91.2 Å² and 271 atoms; the film is strained by +4.4% and +0.0% in the plane and −0.8% along its normal", "values": {"valence_offset_eV": -0.44, "conduction_offset_eV": 2.81, "work_of_separation_J_per_m2": 0.64, "shortest_distance_across_A": 1.95, "interface_dipole_eV": -0.93, "alignment": "straddling (type I), with the lower conduction edge in AgCd₂GaS₄ and the higher valence edge in AgCd₂GaS₄"}, "standard_errors": {}, "definitions": {"valence_offset_eV": "The film's valence edge less the substrate's.", "conduction_offset_eV": "The film's conduction edge less the substrate's.", "work_of_separation_J_per_m2": "The energy to part the interface into two relaxed slabs, with the film still strained.", "shortest_distance_across_A": "The shortest distance between an atom of the substrate and one of the film.", "interface_dipole_eV": "How far joining raises the film's levels against the substrate's, from where a common vacuum level puts them."}, "search": ["the learned potential PET-MAD, with D3's dispersion, relaxed 64 placings of 4 pairs of endings, and has a work of separation of 0.71 J/m² for this one", "AgCd₂GaS₄ ends, before relaxing and in one cell of its face, in AgGaS₂, Cd₂S₂ at 2.0 Å", "Mg₃NF₃ ends, before relaxing and in one cell of its face, in Mg₂NF, MgF₂ at 2.1 Å"], "other_endings": ["in the same DFT with AgCd₂GaS₄ ending in Cd₂S₂, AgGaS₂ at 2.2 Å, which ranks 0.08 J/m² behind: valence offset −0.56 eV, conduction offset +2.70 eV, dipole −1.00 eV and work of separation 0.55 J/m², with a bare ionisation energy of 6.57 eV for AgCd₂GaS₄ and N–Cd nearest across (its joined cell's furthest atom, of Cd, moved 1.07 Å)", "in the same DFT with Mg₃NF₃ ending in MgF₂, Mg₂NF at 2.1 Å, which ranks 0.14 J/m² behind: valence offset +0.11 eV, conduction offset +3.36 eV, dipole −1.23 eV and work of separation 0.49 J/m², with a bare ionisation energy of 5.27 eV for Mg₃NF₃ and F–Ga nearest across (its joined cell's furthest atom, of F, moved 2.31 Å; less sure, for a rearranged joined cell and the start of a reaction or of mixing)"], "bonding": "shortest distance across 1.95 Å (N–Ga, the film's atom first); contacts within 1.17 times their covalent radii and 0.7 Å of both atoms' shortest: N–Ga 1.1 per nm² at 1.95 Å, N–Ag 1.1 per nm² at 2.36 Å, Mg–S 4.4 per nm² at 2.52–2.88 Å, Mg–Ag 2.2 per nm² at 2.95–3.04 Å", "structure": {"cell_A": [[6.609, 6.902, 0.0], [-6.609, 6.902, 0.0], [0.0, 0.0, 57.6]], "symbols": "S Cd Cd S Ag Ga S S S Cd Cd S Ag Ga S S S Cd Cd S Ag Ga S S S Cd Cd S Ag Ga S S S Cd Cd S Ag Ga S S S Cd Cd S Ag Ga S S S Cd Cd S Ag Ga S S S Cd Cd S Ag Ga S S S Cd Cd S Ag Ga S S S Cd Cd S Ag Ga S S S Cd Cd S Ag Ga S S S Cd Cd S Ag Ga S S Mg F F Mg Mg N F Mg F F Mg Mg N F Mg F F Mg Mg N F Mg F F Mg Mg N F Mg F F Mg Mg N F Mg F F Mg Mg N F Mg F F Mg Mg N F Mg F F Mg Mg N F Mg F F Mg Mg N F Mg F F Mg Mg N F Mg F F Mg Mg N F Mg F F Mg Mg N F Mg F F Mg Mg N F Mg F F Mg Mg N F Mg F F Mg Mg N F Mg F F Mg Mg N F Mg F F Mg Mg N F Mg F F Mg Mg N F Mg F F Mg Mg N F Mg F F Mg Mg N F Mg F F Mg Mg N F Mg F F Mg Mg N F Mg F F Mg Mg N F Mg F F Mg Mg N F Mg F F Mg Mg N F", "substrate_atoms": 96, "positions_from_the_learned_potential_A": [[2.68, 4.9, 6.78], [-3.07, 9.73, 7.71], [0.46, 4.5, 7.64], [-0.67, 9.18, 7.34], [3.23, 5.63, 9.13], [0.04, 1.25, 9.22], [-0.77, 12.91, 9.23], [-4.27, 8.11, 9.22], [-0.72, 9.16, 11.14], [0.03, 4.69, 11.24], [-3.26, 9.12, 11.3], [2.58, 4.65, 11.4], [0.01, 1.11, 13.3], [3.32, 5.69, 13.3], [-4.07, 7.83, 13.3], [-1.02, 12.58, 13.3], [2.57, 4.67, 15.2], [-3.27, 9.15, 15.31], [0.03, 4.66, 15.36], [-0.74, 9.14, 15.47], [3.31, 5.79, 17.37], [0.01, 1.21, 17.37], [-0.76, 12.88, 17.37], [-4.32, 8.13, 17.37], [-0.74, 9.14, 19.26], [0.03, 4.66, 19.38], [-3.27, 9.15, 19.42], [2.57, 4.67, 19.54], [0.01, 1.11, 21.43], [3.32, 5.69, 21.43], [-4.07, 7.83, 21.43], [-1.02, 12.58, 21.43], [2.57, 4.67, 23.33], [-3.27, 9.15, 23.45], [0.03, 4.66, 23.49], [-0.74, 9.14, 23.61], [3.34, 5.96, 25.39], [0.01, 1.22, 25.51], [-0.76, 12.87, 25.49], [-4.33, 8.03, 25.46], [-0.76, 9.22, 27.29], [-0.19, 4.6, 27.49], [-3.29, 9.06, 27.5], [2.37, 4.53, 27.31], [-0.24, 0.87, 29.76], [3.5, 5.85, 28.64], [-4.13, 8.14, 29.63], [-1.17, 12.18, 29.42], [-3.92, 4.9, 6.78], [3.54, 9.73, 7.71], [0.46, 11.41, 7.64], [-0.67, 2.27, 7.34], [-3.38, 5.63, 9.13], [0.04, 8.15, 9.22], [-0.77, 6.01, 9.23], [2.34, 8.11, 9.22], [-0.72, 2.26, 11.14], [0.03, 11.6, 11.24], [3.35, 9.12, 11.3], [-4.03, 4.65, 11.4], [0.01, 8.01, 13.3], [-3.29, 5.69, 13.3], [2.54, 7.83, 13.3], [-1.02, 5.68, 13.3], [-4.04, 4.67, 15.2], [3.33, 9.15, 15.31], [0.03, 11.56, 15.36], [-0.74, 2.24, 15.47], [-3.3, 5.79, 17.37], [0.01, 8.12, 17.37], [-0.76, 5.97, 17.37], [2.29, 8.13, 17.37], [-0.74, 2.24, 19.26], [0.03, 11.56, 19.38], [3.33, 9.15, 19.42], [-4.04, 4.67, 19.54], [0.01, 8.01, 21.43], [-3.29, 5.69, 21.43], [2.54, 7.83, 21.43], [-1.02, 5.68, 21.43], [-4.04, 4.67, 23.33], [3.33, 9.15, 23.45], [0.03, 11.56, 23.49], [-0.74, 2.24, 23.61], [-3.42, 5.64, 25.72], [-0.02, 8.09, 25.47], [-0.84, 5.96, 25.46], [2.27, 8.24, 25.55], [-0.72, 2.13, 27.49], [0.21, 11.58, 27.41], [3.36, 9.29, 27.59], [-4.01, 4.73, 28.09], [0.31, 7.77, 28.96], [-3.22, 6.1, 29.91], [2.72, 7.71, 29.49], [-1.02, 5.77, 29.51], [0.66, 4.71, 50.73], [-1.32, 5.4, 50.82], [1.32, 6.79, 50.77], [1.32, 6.78, 48.72], [-1.32, 5.4, 48.72], [0.66, 4.71, 48.69], [-0.66, 7.48, 48.68], [0.67, 4.72, 46.62], [-1.32, 5.41, 46.63], [1.32, 6.79, 46.62], [1.33, 6.79, 44.55], [-1.31, 5.41, 44.55], [0.67, 4.72, 44.55], [-0.65, 7.48, 44.55], [0.67, 4.72, 42.48], [-1.31, 5.41, 42.48], [1.33, 6.79, 42.48], [1.33, 6.79, 40.4], [-1.31, 5.41, 40.4], [0.67, 4.72, 40.4], [-0.65, 7.48, 40.4], [0.67, 4.72, 38.33], [-1.31, 5.41, 38.33], [1.33, 6.79, 38.33], [1.32, 6.78, 36.27], [-1.32, 5.4, 36.24], [0.66, 4.72, 36.27], [-0.66, 7.47, 36.26], [0.68, 4.75, 34.2], [-1.36, 5.41, 34.11], [1.31, 6.79, 34.21], [1.33, 6.78, 32.07], [-1.22, 5.34, 31.97], [0.73, 4.7, 32.16], [-0.72, 7.49, 32.07], [-1.98, 10.23, 50.73], [2.64, 4.02, 50.82], [-1.32, 12.31, 50.77], [-1.32, 12.31, 48.72], [2.64, 4.02, 48.72], [-1.98, 10.24, 48.69], [3.31, 6.1, 48.68], [-1.98, 10.24, 46.62], [2.65, 4.02, 46.63], [-1.32, 12.31, 46.62], [-1.31, 12.31, 44.55], [2.65, 4.03, 44.55], [-1.98, 10.24, 44.55], [3.31, 6.1, 44.55], [-1.98, 10.24, 42.48], [2.65, 4.03, 42.48], [-1.31, 12.31, 42.48], [-1.31, 12.31, 40.4], [2.65, 4.03, 40.4], [-1.98, 10.24, 40.4], [3.31, 6.1, 40.4], [-1.98, 10.24, 38.33], [2.65, 4.03, 38.33], [-1.31, 12.31, 38.33], [-1.31, 12.32, 36.25], [2.65, 4.02, 36.26], [-1.98, 10.23, 36.26], [3.31, 6.1, 36.28], [-1.96, 10.28, 34.2], [2.68, 4.06, 34.24], [-1.3, 12.36, 34.16], [-1.33, 12.27, 31.99], [2.67, 4.03, 32.16], [-1.98, 10.24, 32.16], [3.33, 6.1, 32.08], [5.95, 7.47, 50.73], [3.96, 8.16, 50.82], [0.0, 2.65, 50.77], [0.0, 2.64, 48.72], [3.97, 8.16, 48.72], [5.95, 7.48, 48.69], [-1.98, 3.34, 48.68], [5.95, 7.48, 46.62], [3.97, 8.17, 46.63], [0.0, 2.65, 46.62], [0.01, 2.64, 44.55], [3.97, 8.17, 44.55], [5.96, 7.48, 44.55], [-1.98, 3.34, 44.55], [5.96, 7.48, 42.48], [3.97, 8.17, 42.48], [0.01, 2.64, 42.48], [0.01, 2.64, 40.4], [3.97, 8.17, 40.4], [5.96, 7.48, 40.4], [-1.98, 3.34, 40.4], [5.96, 7.48, 38.33], [3.97, 8.17, 38.33], [0.01, 2.64, 38.33], [0.0, 2.64, 36.25], [3.97, 8.17, 36.25], [5.96, 7.47, 36.25], [-1.98, 3.34, 36.26], [5.9, 7.49, 34.15], [3.97, 8.16, 34.17], [-0.07, 2.64, 34.21], [0.04, 2.69, 32.16], [3.91, 8.17, 31.92], [5.94, 7.55, 32.04], [-2.0, 3.33, 31.93], [-3.3, 6.09, 50.73], [-5.29, 6.78, 50.82], [-2.64, 8.17, 50.77], [-2.64, 8.16, 48.72], [-5.29, 6.78, 48.72], [-3.3, 6.09, 48.69], [-4.62, 8.86, 48.68], [-3.3, 6.1, 46.62], [-5.28, 6.79, 46.63], [-2.64, 8.17, 46.62], [-2.64, 8.17, 44.55], [-5.28, 6.79, 44.55], [-3.3, 6.1, 44.55], [-4.62, 8.86, 44.55], [-3.3, 6.1, 42.48], [-5.28, 6.79, 42.48], [-2.64, 8.17, 42.48], [-2.64, 8.17, 40.4], [-5.28, 6.79, 40.4], [-3.3, 6.1, 40.4], [-4.62, 8.86, 40.4], [-3.3, 6.1, 38.33], [-5.28, 6.79, 38.33], [-2.64, 8.17, 38.33], [-2.64, 8.16, 36.23], [-5.28, 6.78, 36.23], [-3.3, 6.09, 36.25], [-4.62, 8.85, 36.24], [-3.28, 6.08, 34.15], [-5.26, 6.73, 34.12], [-2.65, 8.04, 34.13], [-2.68, 8.29, 32.02], [-5.31, 6.83, 32.07], [-3.34, 5.99, 31.86], [-4.64, 8.84, 32.4], [1.98, 8.85, 50.73], [-0.0, 9.54, 50.82], [2.65, 10.93, 50.77], [2.64, 10.93, 48.72], [0.0, 9.54, 48.72], [1.99, 8.86, 48.69], [0.66, 11.62, 48.68], [1.99, 8.86, 46.62], [0.0, 9.55, 46.63], [2.65, 10.93, 46.62], [2.65, 10.93, 44.55], [0.01, 9.55, 44.55], [1.99, 8.86, 44.55], [0.67, 11.62, 44.55], [1.99, 8.86, 42.48], [0.01, 9.55, 42.48], [2.65, 10.93, 42.48], [2.65, 10.93, 40.4], [0.01, 9.55, 40.4], [1.99, 8.86, 40.4], [0.67, 11.62, 40.4], [1.99, 8.86, 38.33], [0.01, 9.55, 38.33], [2.65, 10.93, 38.33], [2.65, 10.93, 36.25], [0.01, 9.55, 36.26], [1.99, 8.86, 36.26], [0.67, 11.62, 36.26], [1.98, 8.8, 34.2], [0.0, 9.56, 34.22], [2.68, 11.0, 34.16], [2.59, 10.84, 32.13], [-0.04, 9.52, 32.13], [1.93, 8.87, 32.17], [0.67, 11.66, 32.02]], "relaxed_positions_A": [[2.68, 4.9, 6.78], [-3.07, 9.73, 7.71], [0.46, 4.5, 7.64], [-0.67, 9.18, 7.34], [3.23, 5.63, 9.13], [0.04, 1.25, 9.22], [-0.77, 12.91, 9.23], [-4.27, 8.11, 9.22], [-0.72, 9.16, 11.14], [0.03, 4.69, 11.24], [-3.26, 9.12, 11.3], [2.58, 4.65, 11.4], [0.01, 1.11, 13.3], [3.32, 5.69, 13.3], [-4.07, 7.83, 13.3], [-1.02, 12.58, 13.3], [2.57, 4.67, 15.2], [-3.27, 9.15, 15.31], [0.03, 4.66, 15.36], [-0.74, 9.14, 15.47], [3.31, 5.79, 17.37], [0.01, 1.21, 17.37], [-0.76, 12.88, 17.37], [-4.32, 8.13, 17.37], [-0.74, 9.14, 19.26], [0.03, 4.66, 19.38], [-3.27, 9.15, 19.42], [2.57, 4.67, 19.54], [0.01, 1.11, 21.43], [3.32, 5.69, 21.43], [-4.07, 7.83, 21.43], [-1.02, 12.58, 21.43], [2.57, 4.67, 23.33], [-3.27, 9.15, 23.45], [0.03, 4.66, 23.49], [-0.74, 9.14, 23.61], [3.34, 5.91, 25.42], [0.02, 1.23, 25.51], [-0.76, 12.88, 25.49], [-4.33, 8.03, 25.44], [-0.74, 9.2, 27.3], [-0.17, 4.62, 27.5], [-3.26, 9.05, 27.49], [2.39, 4.52, 27.34], [-0.25, 0.88, 29.76], [3.55, 5.88, 28.6], [-4.16, 8.15, 29.59], [-1.13, 12.19, 29.41], [-3.92, 4.9, 6.78], [3.54, 9.73, 7.71], [0.46, 11.41, 7.64], [-0.67, 2.27, 7.34], [-3.38, 5.63, 9.13], [0.04, 8.15, 9.22], [-0.77, 6.01, 9.23], [2.34, 8.11, 9.22], [-0.72, 2.26, 11.14], [0.03, 11.6, 11.24], [3.35, 9.12, 11.3], [-4.03, 4.65, 11.4], [0.01, 8.01, 13.3], [-3.29, 5.69, 13.3], [2.54, 7.83, 13.3], [-1.02, 5.68, 13.3], [-4.04, 4.67, 15.2], [3.33, 9.15, 15.31], [0.03, 11.56, 15.36], [-0.74, 2.24, 15.47], [-3.3, 5.79, 17.37], [0.01, 8.12, 17.37], [-0.76, 5.97, 17.37], [2.29, 8.13, 17.37], [-0.74, 2.24, 19.26], [0.03, 11.56, 19.38], [3.33, 9.15, 19.42], [-4.04, 4.67, 19.54], [0.01, 8.01, 21.43], [-3.29, 5.69, 21.43], [2.54, 7.83, 21.43], [-1.02, 5.68, 21.43], [-4.04, 4.67, 23.33], [3.33, 9.15, 23.45], [0.03, 11.56, 23.49], [-0.74, 2.24, 23.61], [-3.4, 5.64, 25.71], [-0.0, 8.09, 25.47], [-0.83, 5.97, 25.46], [2.28, 8.22, 25.54], [-0.71, 2.15, 27.49], [0.23, 11.57, 27.41], [3.37, 9.32, 27.55], [-4.0, 4.75, 28.08], [0.37, 7.78, 29.01], [-3.23, 6.13, 29.93], [2.78, 7.74, 29.46], [-1.02, 5.8, 29.5], [0.65, 4.71, 50.75], [-1.33, 5.4, 50.84], [1.31, 6.78, 50.8], [1.31, 6.78, 48.74], [-1.33, 5.4, 48.74], [0.65, 4.71, 48.72], [-0.67, 7.47, 48.7], [0.66, 4.71, 46.65], [-1.33, 5.4, 46.65], [1.31, 6.78, 46.65], [1.32, 6.78, 44.57], [-1.32, 5.4, 44.57], [0.66, 4.71, 44.57], [-0.66, 7.47, 44.57], [0.66, 4.71, 42.5], [-1.32, 5.4, 42.5], [1.32, 6.78, 42.5], [1.32, 6.78, 40.43], [-1.32, 5.4, 40.43], [0.66, 4.71, 40.43], [-0.66, 7.47, 40.43], [0.66, 4.71, 38.35], [-1.32, 5.4, 38.35], [1.32, 6.78, 38.35], [1.32, 6.78, 36.29], [-1.33, 5.4, 36.27], [0.65, 4.71, 36.28], [-0.67, 7.47, 36.28], [0.67, 4.74, 34.22], [-1.37, 5.4, 34.12], [1.31, 6.79, 34.23], [1.31, 6.77, 32.11], [-1.22, 5.34, 31.98], [0.72, 4.69, 32.19], [-0.73, 7.48, 32.1], [-1.99, 10.23, 50.75], [2.63, 4.02, 50.84], [-1.33, 12.31, 50.8], [-1.33, 12.3, 48.74], [2.63, 4.02, 48.74], [-1.99, 10.23, 48.72], [3.3, 6.09, 48.7], [-1.99, 10.23, 46.65], [2.64, 4.02, 46.65], [-1.33, 12.31, 46.65], [-1.32, 12.3, 44.57], [2.64, 4.02, 44.57], [-1.99, 10.23, 44.57], [3.3, 6.09, 44.57], [-1.99, 10.23, 42.5], [2.64, 4.02, 42.5], [-1.32, 12.3, 42.5], [-1.32, 12.3, 40.43], [2.64, 4.02, 40.43], [-1.99, 10.23, 40.43], [3.3, 6.09, 40.43], [-1.99, 10.23, 38.35], [2.64, 4.02, 38.35], [-1.32, 12.3, 38.35], [-1.32, 12.32, 36.27], [2.64, 4.02, 36.28], [-1.98, 10.23, 36.28], [3.3, 6.1, 36.29], [-1.96, 10.3, 34.22], [2.67, 4.07, 34.26], [-1.3, 12.36, 34.18], [-1.33, 12.27, 32.0], [2.66, 4.03, 32.17], [-1.99, 10.25, 32.18], [3.32, 6.09, 32.07], [5.94, 7.47, 50.75], [3.95, 8.16, 50.84], [-0.01, 2.64, 50.8], [-0.01, 2.64, 48.74], [3.96, 8.16, 48.74], [5.94, 7.47, 48.72], [-1.99, 3.33, 48.7], [5.94, 7.47, 46.65], [3.96, 8.16, 46.65], [-0.01, 2.64, 46.65], [-0.0, 2.64, 44.57], [3.96, 8.16, 44.57], [5.95, 7.47, 44.57], [-1.99, 3.33, 44.57], [5.95, 7.47, 42.5], [3.96, 8.16, 42.5], [-0.0, 2.64, 42.5], [-0.0, 2.64, 40.43], [3.96, 8.16, 40.43], [5.95, 7.47, 40.43], [-1.99, 3.33, 40.43], [5.95, 7.47, 38.35], [3.96, 8.16, 38.35], [-0.0, 2.64, 38.35], [-0.01, 2.64, 36.27], [3.97, 8.17, 36.27], [5.95, 7.47, 36.27], [-1.99, 3.33, 36.27], [5.89, 7.48, 34.17], [3.96, 8.15, 34.18], [-0.07, 2.64, 34.23], [0.03, 2.68, 32.19], [3.91, 8.16, 31.94], [5.93, 7.54, 32.07], [-2.01, 3.33, 31.94], [-3.31, 6.09, 50.75], [-5.3, 6.78, 50.84], [-2.65, 8.17, 50.8], [-2.65, 8.16, 48.74], [-5.3, 6.78, 48.74], [-3.31, 6.09, 48.72], [-4.63, 8.85, 48.7], [-3.31, 6.09, 46.65], [-5.29, 6.78, 46.65], [-2.65, 8.16, 46.65], [-2.65, 8.16, 44.57], [-5.29, 6.78, 44.57], [-3.31, 6.09, 44.57], [-4.63, 8.85, 44.57], [-3.31, 6.09, 42.5], [-5.29, 6.78, 42.5], [-2.65, 8.16, 42.5], [-2.65, 8.16, 40.43], [-5.29, 6.78, 40.43], [-3.31, 6.09, 40.43], [-4.63, 8.85, 40.43], [-3.31, 6.09, 38.35], [-5.29, 6.78, 38.35], [-2.65, 8.16, 38.35], [-2.65, 8.15, 36.25], [-5.29, 6.78, 36.25], [-3.31, 6.09, 36.27], [-4.63, 8.85, 36.25], [-3.28, 6.07, 34.17], [-5.26, 6.72, 34.13], [-2.66, 8.02, 34.14], [-2.67, 8.3, 32.06], [-5.33, 6.82, 32.09], [-3.35, 5.99, 31.87], [-4.64, 8.82, 32.39], [1.97, 8.85, 50.75], [-0.01, 9.54, 50.84], [2.64, 10.93, 50.8], [2.64, 10.92, 48.74], [-0.01, 9.54, 48.74], [1.98, 8.85, 48.72], [0.65, 11.62, 48.7], [1.98, 8.85, 46.65], [-0.01, 9.54, 46.65], [2.64, 10.92, 46.65], [2.64, 10.92, 44.57], [-0.0, 9.54, 44.57], [1.98, 8.85, 44.57], [0.66, 11.61, 44.57], [1.98, 8.85, 42.5], [-0.0, 9.54, 42.5], [2.64, 10.92, 42.5], [2.64, 10.92, 40.43], [-0.0, 9.54, 40.43], [1.98, 8.85, 40.43], [0.66, 11.61, 40.43], [1.98, 8.85, 38.35], [-0.0, 9.54, 38.35], [2.64, 10.92, 38.35], [2.64, 10.93, 36.27], [-0.0, 9.55, 36.28], [1.98, 8.86, 36.28], [0.66, 11.62, 36.27], [1.97, 8.8, 34.22], [-0.01, 9.56, 34.24], [2.67, 11.0, 34.17], [2.59, 10.83, 32.14], [-0.04, 9.53, 32.15], [1.92, 8.86, 32.18], [0.67, 11.65, 32.03]], "largest_force_eV_per_A": 0.076}, "run_times": ["structure search with the learned potential PET-MAD and D3 (271 atoms): 906 s on 16 vCPUs (AMD EPYC).", "r²SCAN+rVV10 potentials and edges of a bulk crystal in our DFT code, 2 runs (7 to 16 atoms): 10 to 17 s each on 16 vCPUs (AMD EPYC, Intel Xeon).", "HSE06 band edges of a bulk crystal in our DFT code, 2 runs (7 to 16 atoms): 4 to 14 s each on 16 vCPUs (AMD EPYC, Intel Xeon).", "r²SCAN+rVV10 relaxation of a slab in our DFT code, 7 runs (96 to 271 atoms): 56 to 1,255 s each on 16 vCPUs (Intel Xeon).", "r²SCAN+rVV10 single point of a slab in our DFT code, 7 runs (96 to 271 atoms): 56 to 442 s each on 16 vCPUs (Intel Xeon)."]}